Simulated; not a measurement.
{"formula": "AlTa3(PO4)6", "space_group": "R3", "property": "infrared spectrum", "method": {"name": "r²SCAN, from the harmonic vibrations at Γ and the Born charges", "program": "dft", "known_error": "In our tests of r²SCAN on 200 measured infrared and Raman lines of 41 crystals, half of the frequencies were within 1.6% and nine in ten within 7%, soft ones worst, but no intensity was compared with a measurement."}, "notes": ["By symmetry, the optical modes are 33A + 33E, seen in both Raman and infrared spectra.", "Only a few kinds of bond are examined in naming a mode's motion, so it may also stretch others.", "The lines are at their harmonic, transverse frequencies. Stability away from Γ wasn't calculated. Intensities are areas, averaged over directions and for a mole of the formula as it's written. A relative one has the largest as 100. Brackets give the direction of the field that is absorbed. Only the main shares of the kinetic energy are given.", "The values leave out spin–orbit coupling.", "The remaining notes are on the crystal's structure and ground state.", "In a wide-gap oxide of Ti, V, Nb, Ta, Mo or W, the gap in r²SCAN is typically 0 to 15% below the measured edge of absorption, by our tests."], "values": {"infrared_active_lines": 66, "strongest_line_cm-1": 938, "its_intensity_km_per_mol": 14095, "total_intensity_km_per_mol": 45733, "highest_polar_longitudinal_frequency_cm-1": 1335, "lines": [{"frequency_cm-1": 48, "symmetry": "E (⊥ c)", "relative_intensity": 0, "raman_active": true, "kinetic_energy": "O 86%", "motion": "turns PO₄ groups"}, {"frequency_cm-1": 56, "symmetry": "A (∥ c)", "relative_intensity": 0, "raman_active": true, "kinetic_energy": "O 97%", "motion": "turns PO₄ groups"}, {"frequency_cm-1": 114, "symmetry": "A (∥ c)", "relative_intensity": 0, "raman_active": true, "kinetic_energy": "Ta 66%, O 28%"}, {"frequency_cm-1": 118, "symmetry": "E (⊥ c)", "relative_intensity": 0, "raman_active": true, "kinetic_energy": "O 79%", "motion": "turns PO₄ groups"}, {"frequency_cm-1": 130, "symmetry": "E (⊥ c)", "relative_intensity": 0, "raman_active": true, "kinetic_energy": "Ta 49%, O 41%"}, {"frequency_cm-1": 137, "symmetry": "E (⊥ c)", "relative_intensity": 0, "raman_active": true, "kinetic_energy": "O 62%, Ta 27%"}, {"frequency_cm-1": 139, "symmetry": "A (∥ c)", "relative_intensity": 0, "raman_active": true, "kinetic_energy": "Ta 45%, O 41%"}, {"frequency_cm-1": 152, "symmetry": "E (⊥ c)", "relative_intensity": 0, "raman_active": true, "kinetic_energy": "O 44%, Ta 35%, P 20%"}, {"frequency_cm-1": 155, "symmetry": "A (∥ c)", "relative_intensity": 0, "raman_active": true, "kinetic_energy": "O 67%, P 21%", "motion": "shifts PO₄ groups"}, {"frequency_cm-1": 166, "symmetry": "A (∥ c)", "relative_intensity": 0, "raman_active": true, "kinetic_energy": "O 73%, Ta 17%"}, {"frequency_cm-1": 183, "symmetry": "E (⊥ c)", "relative_intensity": 2, "raman_active": true, "kinetic_energy": "O 55%, Ta 21%, P 18%"}, {"frequency_cm-1": 185, "symmetry": "A (∥ c)", "relative_intensity": 0, "raman_active": true, "kinetic_energy": "O 81%"}, {"frequency_cm-1": 192, "symmetry": "A (∥ c)", "relative_intensity": 0, "raman_active": true, "kinetic_energy": "O 85%", "motion": "turns PO₄ groups"}, {"frequency_cm-1": 214, "symmetry": "E (⊥ c)", "relative_intensity": 1, "raman_active": true, "kinetic_energy": "O 78%"}, {"frequency_cm-1": 216, "symmetry": "A (∥ c)", "relative_intensity": 0, "raman_active": true, "kinetic_energy": "O 77%", "motion": "shifts PO₄ groups"}, {"frequency_cm-1": 235, "symmetry": "E (⊥ c)", "relative_intensity": 3, "raman_active": true, "kinetic_energy": "O 85%", "motion": "turns PO₄ groups"}, {"frequency_cm-1": 246, "symmetry": "A (∥ c)", "relative_intensity": 3, "raman_active": true, "kinetic_energy": "O 60%, Ta 34%"}, {"frequency_cm-1": 256, "symmetry": "E (⊥ c)", "relative_intensity": 2, "raman_active": true, "kinetic_energy": "O 69%, Ta 25%"}, {"frequency_cm-1": 264, "symmetry": "A (∥ c)", "relative_intensity": 4, "raman_active": true, "kinetic_energy": "O 78%"}, {"frequency_cm-1": 270, "symmetry": "E (⊥ c)", "relative_intensity": 5, "raman_active": true, "kinetic_energy": "O 83%", "motion": "turns PO₄ groups"}, {"frequency_cm-1": 292, "symmetry": "A (∥ c)", "relative_intensity": 2, "raman_active": true, "kinetic_energy": "O 78%"}, {"frequency_cm-1": 294, "symmetry": "E (⊥ c)", "relative_intensity": 3, "raman_active": true, "kinetic_energy": "O 84%"}, {"frequency_cm-1": 309, "symmetry": "A (∥ c)", "relative_intensity": 0, "raman_active": true, "kinetic_energy": "O 80%", "motion": "shifts PO₄ groups"}, {"frequency_cm-1": 309, "symmetry": "E (⊥ c)", "relative_intensity": 5, "raman_active": true, "kinetic_energy": "O 85%"}, {"frequency_cm-1": 323, "symmetry": "E (⊥ c)", "relative_intensity": 2, "raman_active": true, "kinetic_energy": "O 87%"}, {"frequency_cm-1": 328, "symmetry": "A (∥ c)", "relative_intensity": 3, "raman_active": true, "kinetic_energy": "O 89%", "motion": "turns PO₄ groups"}, {"frequency_cm-1": 349, "symmetry": "E (⊥ c)", "relative_intensity": 20, "raman_active": true, "kinetic_energy": "O 71%"}, {"frequency_cm-1": 366, "symmetry": "A (∥ c)", "relative_intensity": 9, "raman_active": true, "kinetic_energy": "O 65%, Al 31%"}, {"frequency_cm-1": 380, "symmetry": "E (⊥ c)", "relative_intensity": 3, "raman_active": true, "kinetic_energy": "O 97%", "motion": "bends PO₄ groups"}, {"frequency_cm-1": 388, "symmetry": "E (⊥ c)", "relative_intensity": 6, "raman_active": true, "kinetic_energy": "O 69%, Al 26%"}, {"frequency_cm-1": 389, "symmetry": "A (∥ c)", "relative_intensity": 0, "raman_active": true, "kinetic_energy": "O 82%"}, {"frequency_cm-1": 415, "symmetry": "E (⊥ c)", "relative_intensity": 0, "raman_active": true, "kinetic_energy": "O 97%", "motion": "bends PO₄ groups"}, {"frequency_cm-1": 422, "symmetry": "A (∥ c)", "relative_intensity": 0, "raman_active": true, "kinetic_energy": "O 94%", "motion": "bends PO₄ groups"}, {"frequency_cm-1": 429, "symmetry": "E (⊥ c)", "relative_intensity": 2, "raman_active": true, "kinetic_energy": "O 84%", "motion": "bends PO₄ groups"}, {"frequency_cm-1": 449, "symmetry": "E (⊥ c)", "relative_intensity": 0, "raman_active": true, "kinetic_energy": "O 90%", "motion": "bends PO₄ groups"}, {"frequency_cm-1": 449, "symmetry": "A (∥ c)", "relative_intensity": 0, "raman_active": true, "kinetic_energy": "O 95%", "motion": "bends PO₄ groups"}, {"frequency_cm-1": 455, "symmetry": "A (∥ c)", "relative_intensity": 0, "raman_active": true, "kinetic_energy": "O 94%", "motion": "bends PO₄ groups"}, {"frequency_cm-1": 458, "symmetry": "A (∥ c)", "relative_intensity": 1, "raman_active": true, "kinetic_energy": "O 74%, Al 20%", "motion": "bends PO₄ groups"}, {"frequency_cm-1": 543, "symmetry": "E (⊥ c)", "relative_intensity": 0, "raman_active": true, "kinetic_energy": "O 57%, P 41%", "motion": "bends PO₄ groups"}, {"frequency_cm-1": 563, "symmetry": "A (∥ c)", "relative_intensity": 0, "raman_active": true, "kinetic_energy": "O 46%, P 43%", "motion": "bends PO₄ groups"}, {"frequency_cm-1": 568, "symmetry": "E (⊥ c)", "relative_intensity": 0, "raman_active": true, "kinetic_energy": "P 53%, O 45%", "motion": "bends PO₄ groups"}, {"frequency_cm-1": 569, "symmetry": "A (∥ c)", "relative_intensity": 0, "raman_active": true, "kinetic_energy": "O 55%, P 43%", "motion": "bends PO₄ groups"}, {"frequency_cm-1": 583, "symmetry": "E (⊥ c)", "relative_intensity": 0, "raman_active": true, "kinetic_energy": "O 50%, P 41%", "motion": "bends PO₄ groups"}, {"frequency_cm-1": 595, "symmetry": "A (∥ c)", "relative_intensity": 0, "raman_active": true, "kinetic_energy": "P 50%, O 50%", "motion": "bends PO₄ groups"}, {"frequency_cm-1": 596, "symmetry": "E (⊥ c)", "relative_intensity": 0, "raman_active": true, "kinetic_energy": "O 54%, P 36%", "motion": "bends PO₄ groups"}, {"frequency_cm-1": 601, "symmetry": "A (∥ c)", "relative_intensity": 0, "raman_active": true, "kinetic_energy": "O 56%, P 34%", "motion": "bends PO₄ groups"}, {"frequency_cm-1": 637, "symmetry": "A (∥ c)", "relative_intensity": 4, "raman_active": true, "kinetic_energy": "O 55%, P 45%", "motion": "bends PO₄ groups"}, {"frequency_cm-1": 639, "symmetry": "E (⊥ c)", "relative_intensity": 0, "raman_active": true, "kinetic_energy": "O 57%, P 40%", "motion": "bends PO₄ groups"}, {"frequency_cm-1": 662, "symmetry": "E (⊥ c)", "relative_intensity": 0, "raman_active": true, "kinetic_energy": "O 62%, P 32%", "motion": "bends PO₄ groups"}, {"frequency_cm-1": 668, "symmetry": "A (∥ c)", "relative_intensity": 0, "raman_active": true, "kinetic_energy": "O 63%, P 30%", "motion": "bends PO₄ groups"}, {"frequency_cm-1": 938, "symmetry": "E (⊥ c)", "relative_intensity": 100, "raman_active": true, "kinetic_energy": "O 67%, P 33%", "motion": "stretches P–O antisymmetrically"}, {"frequency_cm-1": 951, "symmetry": "E (⊥ c)", "relative_intensity": 12, "raman_active": true, "kinetic_energy": "O 69%, P 31%", "motion": "stretches P–O antisymmetrically"}, {"frequency_cm-1": 952, "symmetry": "A (∥ c)", "relative_intensity": 53, "raman_active": true, "kinetic_energy": "O 66%, P 34%", "motion": "stretches P–O antisymmetrically"}, {"frequency_cm-1": 958, "symmetry": "A (∥ c)", "relative_intensity": 3, "raman_active": true, "kinetic_energy": "O 66%, P 34%", "motion": "stretches P–O antisymmetrically"}, {"frequency_cm-1": 967, "symmetry": "E (⊥ c)", "relative_intensity": 10, "raman_active": true, "kinetic_energy": "O 69%, P 31%", "motion": "stretches P–O antisymmetrically"}, {"frequency_cm-1": 981, "symmetry": "E (⊥ c)", "relative_intensity": 16, "raman_active": true, "kinetic_energy": "O 71%, P 29%", "motion": "stretches P–O antisymmetrically"}, {"frequency_cm-1": 1074, "symmetry": "E (⊥ c)", "relative_intensity": 2, "raman_active": true, "kinetic_energy": "O 93%", "motion": "stretches P–O"}, {"frequency_cm-1": 1080, "symmetry": "A (∥ c)", "relative_intensity": 3, "raman_active": true, "kinetic_energy": "O 94%", "motion": "stretches P–O"}, {"frequency_cm-1": 1089, "symmetry": "E (⊥ c)", "relative_intensity": 2, "raman_active": true, "kinetic_energy": "O 95%", "motion": "stretches P–O"}, {"frequency_cm-1": 1137, "symmetry": "A (∥ c)", "relative_intensity": 0, "raman_active": true, "kinetic_energy": "O 100%", "motion": "stretches P–O symmetrically"}, {"frequency_cm-1": 1187, "symmetry": "E (⊥ c)", "relative_intensity": 0, "raman_active": true, "kinetic_energy": "O 66%, P 34%", "motion": "stretches P–O antisymmetrically"}, {"frequency_cm-1": 1217, "symmetry": "A (∥ c)", "relative_intensity": 9, "raman_active": true, "kinetic_energy": "O 72%, P 28%", "motion": "stretches P–O antisymmetrically"}, {"frequency_cm-1": 1221, "symmetry": "E (⊥ c)", "relative_intensity": 23, "raman_active": true, "kinetic_energy": "O 64%, P 35%", "motion": "stretches P–O antisymmetrically"}, {"frequency_cm-1": 1221, "symmetry": "A (∥ c)", "relative_intensity": 0, "raman_active": true, "kinetic_energy": "O 70%, P 30%", "motion": "stretches P–O antisymmetrically"}, {"frequency_cm-1": 1229, "symmetry": "A (∥ c)", "relative_intensity": 2, "raman_active": true, "kinetic_energy": "O 70%, P 30%", "motion": "stretches P–O antisymmetrically"}, {"frequency_cm-1": 1331, "symmetry": "A (∥ c)", "relative_intensity": 0, "raman_active": true, "kinetic_energy": "O 64%, P 36%", "motion": "stretches P–O antisymmetrically"}]}, "structure": {"cell": {"a": 8.584, "c": 22.076}, "sites": [["Al", "3a", 0, 0, 0.0004], ["Ta", "3a", 0, 0, 0.2169], ["Ta", "3a", 0, 0, 0.4994], ["Ta", "3a", 0, 0, 0.7151], ["P", "9b", 0.0045, 0.7272, 0.1042], ["P", "9b", 0.0144, 0.296, 0.6083], ["O", "9b", 0.0183, 0.1975, 0.265], ["O", "9b", 0.0324, 0.2005, 0.5517], ["O", "9b", 0.0357, 0.8303, 0.7633], ["O", "9b", 0.0415, 0.844, 0.0501], ["O", "9b", 0.1641, 0.6927, 0.8294], ["O", "9b", 0.1668, 0.4674, 0.329], ["O", "9b", 0.1645, 0.6966, 0.1156], ["O", "9b", 0.1799, 0.4722, 0.6177]], "relaxed_in": "r²SCAN", "starting_structure": "a guess, made by putting other elements into another crystal's structure, and relaxing or resizing it with learned potentials"}, "ground_state": {"method": "r²SCAN", "program": "dft", "energy_above_hull_meV_per_atom": 0, "magnetic_order": "none"}, "notes_on_the_results": {"notes": ["The Born charges, as means over directions and each element's atoms, are 3.77 for Al, 6.75 for Ta, 4.46 for P and −2.12 for O. A line's dipole needn't follow from the mean Born charges, since their principal values run from 3.06 to 5.54 for P and from −5.05 to −0.91 for O."]}, "run_times": {"this_property": ["r²SCAN DFPT Γ-point phonons, permittivity and Born charges with their ground state (34 atoms, 25 k-points, further k-points of its own for the field's response): 94 s on 16 vCPUs (Intel Xeon)."]}}